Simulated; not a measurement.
{"material": "P4₂/ncm AuI(001) on R-3m Bi₂Se₃(0001)", "family": "junctions of semiconductors and insulators", "design": {"substrate": "Bi2Se3", "film": "AuI", "fit": 1}, "method": "One abrupt interface between two stoichiometric slabs in vacuum, at 0 K, with the film strained to the substrate. Indices are on the axes of each space group's standard setting. Each crystal was relaxed beforehand in r²SCAN+rVV10 in VASP. The learned potential PET-MAD ranked its faces and endings, and with D3 chose the arrangement, and but for magnetic metals and some other magnets set the film's thinning and inner displacements and each slab's far face, which DFT holds as they are. r²SCAN+rVV10 in our DFT code (PAW, 480 eV, dipole correction) relaxed up to 6 Å on each side of the interface, and the same atoms of each slab alone, for up to three pairs of endings. The values are those of the pair with the highest work of separation less the cost of its two cuts, which is the potential's less what the bare slabs gain in DFT. Band edges are those of the unstrained bulk crystals in HSE06, plus any spin–orbit shift, lined up by the atoms' potentials in each slab's middle, and followed to the interface along any field there. The spin–orbit shifts of Bi₂Se₃ are HSE06's own, on that build. They're how far the whole zone's edges move, against the mean potential, when the coupling is turned on. The spin–orbit shifts of AuI are from r²SCAN in VASP.", "check_against_measurements": {"summary": "The valence offsets were compared with published measurements on 103 pairs, whatever face was measured, and the conduction offsets on 40, many of them derived from measured gaps. They were 0.91 and 0.93 eV off (root mean square). Half of the valence offsets were within 0.38 eV, but 19 missed by over 1 eV, and the worst by 3.9 eV. Sorted afterwards, those with a face that is said to be made neutral by a partly filled plane, or with a warning of a field, did no better than predicting no change, and those with a gap of over 6 eV were about 1.2 eV off. The work and the dipole are unchecked. About a fifth of the library was added after this comparison: most of its magnets, ordered alloys and semimetals, every crystal of over 24 atoms, and those with Pr, Nd or a noble gas.", "properties": {"valence offset": {"bar": "missed, with a mean error in a change of 0.92 eV, against a bar of 0.35 and 1.76 for predicting no change", "least_change_taken_as_resolved": "0.95 eV"}, "conduction offset": {"bar": "missed, with a mean error in a change of 0.70 eV, against a bar of 0.35 and 1.42 for predicting no change", "least_change_taken_as_resolved": "0.95 eV"}}}, "known_limit": "Our DFT code often warns that a k-mesh, which is shifted off Γ, lacks the crystal's symmetry. For 107 bulk crystals with that warning, the HSE06 gaps were within 0.1 eV of VASP's. Its effect on the slabs is untested.", "warnings": ["Nothing tests how far the two crystals would react in time, or whether this interface could be grown. Other faces, endings or oxygen contents can give very different values."], "caution": "Some of these results are doubtful; see the notes after them.", "substrate": {"formula": "Bi2Se3", "space_group": "R-3m", "lattice_lengths_A": [4.148, 4.148, 29.205], "face": "(0001)", "cells_in_the_ending": 1, "outer_planes_before_relaxing": "Se, Bi at 1.6 Å", "on_the_relaxed_bare_face": "each element's outermost atom lies at a depth of 0.0 Å for Se and 1.5 Å for Bi", "hse06_gap_eV": null, "r2scan_rvv10_gap_without_spin_orbit_coupling_eV": 0.57, "spin_orbit_coupling_included": true, "bare_ionisation_energy_eV": null, "bare_electron_affinity_eV": null}, "film": {"formula": "AuI", "space_group": "P4_2/ncm", "lattice_lengths_A": [4.278, 4.278, 13.999], "face": "(001)", "cells_in_the_ending": 1, "outer_planes_before_relaxing": "I, Au₂ at 2.1 Å", "on_the_relaxed_bare_face": "each element's outermost atom lies at a depth of 0.0 Å for I and 2.2 Å for Au", "note": "The lattice lengths are the unstrained crystal's, and the bare levels the strained film's.", "hse06_gap_eV": 2.08, "r2scan_rvv10_gap_without_spin_orbit_coupling_eV": 1.67, "spin_orbit_coupling_included": true, "bare_ionisation_energy_eV": 5.15, "bare_electron_affinity_eV": 3.07}, "fit": "5 cells of AuI(001) on 6 of Bi₂Se₃(0001), with [100] along [1-210], in 89.4 Å² and 150 atoms; the film is strained by +0.8% and −3.0% in the plane and +1.2% along its normal", "values": {"valence_offset_eV": null, "conduction_offset_eV": null, "work_of_separation_J_per_m2": 0.21, "shortest_distance_across_A": 3.52, "interface_dipole_eV": null, "alignment": null}, "standard_errors": {"valence_offset_eV": null, "conduction_offset_eV": null, "interface_dipole_eV": null}, "definitions": {"valence_offset_eV": "The film's valence edge less the substrate's.", "conduction_offset_eV": "The film's conduction edge less the substrate's.", "work_of_separation_J_per_m2": "The energy to part the interface into two relaxed slabs, with the film still strained.", "shortest_distance_across_A": "The shortest distance between an atom of the substrate and one of the film.", "interface_dipole_eV": "How far joining raises the film's levels against the substrate's, from where a common vacuum level puts them.", "standard_errors": "Rough allowances for tied endings, a field in a slab, charge in r²SCAN's bands or a semimetal's gap on the k-mesh. They aren't statistical, and leave out the method's own error."}, "search": ["the learned potential PET-MAD, with D3's dispersion, relaxed 32 placings, and has a work of separation of 0.24 J/m² for this one", "Bi₂Se₃ ends, before relaxing and in one cell of its face, in Se, Bi at 1.6 Å", "AuI ends, before relaxing and in one cell of its face, in I, Au₂ at 2.1 Å"], "other_endings": [], "bonding": "shortest distance across 3.52 Å (I–Se, the film's atom first); contacts within 1.17 times their covalent radii and 0.7 Å of both atoms' shortest: none", "structure": {"cell_A": [[4.148, 0.0, 0.0], [0.0, 21.551, 0.0], [0.0, 0.0, 61.44]], "symbols": "Se Bi Se Bi Se Se Bi Se Bi Se Se Bi Se Bi Se Se Bi Se Bi Se Se Bi Se Bi Se Se Bi Se Bi Se Se Bi Se Bi Se Se Bi Se Bi Se Se Bi Se Bi Se Se Bi Se Bi Se Se Bi Se Bi Se Se Bi Se Bi Se Se Bi Se Bi Se Se Bi Se Bi Se Se Bi Se Bi Se Se Bi Se Bi Se Se Bi Se Bi Se Se Bi Se Bi Se I Au Au I I Au Au I I Au Au I I Au Au I I Au Au I I Au Au I I Au Au I I Au Au I I Au Au I I Au Au I I Au Au I I Au Au I I Au Au I I Au Au I I Au Au I", "substrate_atoms": 90, "positions_from_the_learned_potential_A": [[2.08, 3.6, 6.62], [2.08, 1.2, 8.16], [0.01, 2.4, 10.1], [4.15, 0.0, 12.02], [2.07, 1.2, 13.57], [4.15, 2.39, 16.32], [4.15, 0.0, 17.88], [2.07, 1.2, 19.82], [4.15, 2.39, 21.75], [0.0, 0.0, 23.31], [2.07, 1.2, 26.06], [4.15, 2.39, 27.62], [4.15, 21.55, 29.55], [2.07, 1.19, 31.5], [0.0, 2.4, 33.05], [0.01, 7.19, 6.62], [0.01, 4.8, 8.16], [2.08, 5.99, 10.1], [2.07, 3.59, 12.02], [0.0, 4.79, 13.57], [2.07, 5.99, 16.32], [2.07, 3.59, 17.88], [4.15, 4.79, 19.82], [2.07, 5.99, 21.75], [2.07, 3.59, 23.31], [4.15, 4.79, 26.06], [2.07, 5.99, 27.62], [2.06, 3.58, 29.54], [4.12, 4.78, 31.47], [2.05, 6.01, 32.99], [2.08, 10.78, 6.62], [2.08, 8.39, 8.16], [0.01, 9.58, 10.1], [4.15, 7.18, 12.02], [2.07, 8.38, 13.57], [4.15, 9.58, 16.32], [4.15, 7.18, 17.88], [2.07, 8.38, 19.82], [4.15, 9.58, 21.75], [0.0, 7.18, 23.31], [2.07, 8.38, 26.06], [4.15, 9.58, 27.62], [0.0, 7.17, 29.53], [2.07, 8.38, 31.44], [0.02, 9.59, 32.98], [0.01, 14.37, 6.62], [0.01, 11.98, 8.16], [2.08, 13.17, 10.1], [2.07, 10.78, 12.02], [0.0, 11.97, 13.57], [2.07, 13.17, 16.32], [2.07, 10.78, 17.88], [4.15, 11.97, 19.82], [2.07, 13.17, 21.75], [2.07, 10.78, 23.31], [4.15, 11.97, 26.06], [2.07, 13.17, 27.62], [2.06, 10.77, 29.5], [4.12, 11.96, 31.42], [2.04, 13.14, 32.96], [2.08, 17.97, 6.62], [2.08, 15.57, 8.16], [0.01, 16.77, 10.1], [4.15, 14.37, 12.02], [2.07, 15.56, 13.57], [4.15, 16.76, 16.32], [4.15, 14.37, 17.88], [2.07, 15.56, 19.82], [4.15, 16.76, 21.75], [0.0, 14.37, 23.31], [2.07, 15.56, 26.06], [4.15, 16.76, 27.62], [0.01, 14.37, 29.52], [2.07, 15.56, 31.46], [0.02, 16.73, 33.01], [0.01, 0.01, 6.62], [0.01, 19.16, 8.16], [2.08, 20.36, 10.1], [2.07, 17.96, 12.02], [0.0, 19.16, 13.57], [2.07, 20.35, 16.32], [2.07, 17.96, 17.88], [4.15, 19.16, 19.82], [2.07, 20.35, 21.75], [2.07, 17.96, 23.31], [4.15, 19.16, 26.06], [2.07, 20.35, 27.62], [2.07, 17.96, 29.54], [4.14, 19.14, 31.49], [2.06, 20.34, 33.04], [0.82, 7.06, 54.82], [1.84, 8.13, 52.63], [3.92, 5.98, 52.63], [2.88, 9.22, 50.46], [0.81, 7.06, 47.7], [3.92, 8.14, 45.54], [1.85, 5.98, 45.53], [2.88, 9.2, 43.37], [0.79, 7.04, 40.68], [1.8, 8.11, 38.48], [3.93, 5.95, 38.49], [2.75, 9.18, 36.27], [0.82, 2.75, 54.82], [1.84, 3.82, 52.63], [3.92, 1.67, 52.63], [2.88, 4.91, 50.46], [0.81, 2.75, 47.7], [3.92, 3.83, 45.54], [1.85, 1.67, 45.53], [2.88, 4.89, 43.37], [0.81, 2.73, 40.62], [1.89, 3.8, 38.46], [3.94, 1.65, 38.42], [2.97, 4.85, 36.29], [0.82, 19.99, 54.82], [1.84, 21.06, 52.63], [3.92, 18.91, 52.63], [2.88, 0.6, 50.46], [0.81, 19.99, 47.7], [3.92, 21.07, 45.54], [1.85, 18.91, 45.53], [2.88, 0.58, 43.37], [0.81, 19.99, 40.57], [1.85, 21.08, 38.39], [3.87, 18.9, 38.42], [2.93, 0.59, 36.22], [0.82, 15.68, 54.82], [1.84, 16.75, 52.63], [3.92, 14.6, 52.63], [2.88, 17.84, 50.46], [0.81, 15.68, 47.7], [3.92, 16.76, 45.54], [1.85, 14.6, 45.53], [2.88, 17.82, 43.37], [0.84, 15.7, 40.69], [1.83, 16.77, 38.48], [3.96, 14.62, 38.51], [2.75, 17.86, 36.25], [0.82, 11.37, 54.82], [1.84, 12.44, 52.63], [3.92, 10.29, 52.63], [2.88, 13.53, 50.46], [0.81, 11.37, 47.7], [3.92, 12.45, 45.54], [1.85, 10.29, 45.53], [2.88, 13.51, 43.37], [0.79, 11.36, 40.57], [1.89, 12.47, 38.44], [3.86, 10.25, 38.43], [3.01, 13.55, 36.3]], "relaxed_positions_A": [[2.08, 3.6, 6.62], [2.08, 1.2, 8.16], [0.01, 2.4, 10.1], [4.15, 0.0, 12.02], [2.07, 1.2, 13.57], [4.15, 2.39, 16.32], [4.15, 0.0, 17.88], [2.07, 1.2, 19.82], [4.15, 2.39, 21.75], [0.0, 0.0, 23.31], [2.07, 1.2, 26.06], [4.15, 2.39, 27.62], [4.15, 21.55, 29.57], [2.07, 1.2, 31.51], [0.01, 2.41, 33.07], [0.01, 7.19, 6.62], [0.01, 4.8, 8.16], [2.08, 5.99, 10.1], [2.07, 3.59, 12.02], [0.0, 4.79, 13.57], [2.07, 5.99, 16.32], [2.07, 3.59, 17.88], [4.15, 4.79, 19.82], [2.07, 5.99, 21.75], [2.07, 3.59, 23.31], [4.15, 4.79, 26.06], [2.07, 5.99, 27.62], [2.07, 3.59, 29.56], [4.13, 4.79, 31.48], [2.05, 6.02, 33.01], [2.08, 10.78, 6.62], [2.08, 8.39, 8.16], [0.01, 9.58, 10.1], [4.15, 7.18, 12.02], [2.07, 8.38, 13.57], [4.15, 9.58, 16.32], [4.15, 7.18, 17.88], [2.07, 8.38, 19.82], [4.15, 9.58, 21.75], [0.0, 7.18, 23.31], [2.07, 8.38, 26.06], [4.15, 9.58, 27.62], [0.01, 7.18, 29.54], [2.08, 8.38, 31.45], [0.02, 9.59, 33.0], [0.01, 14.37, 6.62], [0.01, 11.98, 8.16], [2.08, 13.17, 10.1], [2.07, 10.78, 12.02], [0.0, 11.97, 13.57], [2.07, 13.17, 16.32], [2.07, 10.78, 17.88], [4.15, 11.97, 19.82], [2.07, 13.17, 21.75], [2.07, 10.78, 23.31], [4.15, 11.97, 26.06], [2.07, 13.17, 27.62], [2.06, 10.78, 29.52], [4.13, 11.97, 31.43], [2.04, 13.15, 32.98], [2.08, 17.97, 6.62], [2.08, 15.57, 8.16], [0.01, 16.77, 10.1], [4.15, 14.37, 12.02], [2.07, 15.56, 13.57], [4.15, 16.76, 16.32], [4.15, 14.37, 17.88], [2.07, 15.56, 19.82], [4.15, 16.76, 21.75], [0.0, 14.37, 23.31], [2.07, 15.56, 26.06], [4.15, 16.76, 27.62], [0.01, 14.38, 29.53], [2.08, 15.57, 31.46], [0.02, 16.73, 33.03], [0.01, 0.01, 6.62], [0.01, 19.16, 8.16], [2.08, 20.36, 10.1], [2.07, 17.96, 12.02], [0.0, 19.16, 13.57], [2.07, 20.35, 16.32], [2.07, 17.96, 17.88], [4.15, 19.16, 19.82], [2.07, 20.35, 21.75], [2.07, 17.96, 23.31], [4.15, 19.16, 26.06], [2.07, 20.35, 27.62], [2.07, 17.97, 29.55], [4.14, 19.15, 31.49], [2.06, 20.34, 33.06], [0.82, 7.06, 54.85], [1.84, 8.13, 52.66], [3.93, 5.98, 52.66], [2.88, 9.22, 50.48], [0.81, 7.06, 47.73], [3.92, 8.14, 45.57], [1.85, 5.99, 45.56], [2.88, 9.21, 43.4], [0.79, 7.04, 40.68], [1.8, 8.1, 38.5], [3.92, 5.95, 38.51], [2.76, 9.18, 36.3], [0.82, 2.75, 54.85], [1.84, 3.82, 52.66], [3.93, 1.67, 52.66], [2.88, 4.91, 50.48], [0.81, 2.75, 47.73], [3.92, 3.83, 45.57], [1.85, 1.68, 45.56], [2.88, 4.9, 43.4], [0.8, 2.72, 40.63], [1.88, 3.81, 38.49], [3.94, 1.66, 38.44], [2.95, 4.86, 36.32], [0.82, 19.99, 54.85], [1.84, 21.06, 52.66], [3.93, 18.91, 52.66], [2.88, 0.6, 50.48], [0.81, 19.99, 47.73], [3.92, 21.07, 45.57], [1.85, 18.92, 45.56], [2.88, 0.59, 43.4], [0.8, 20.0, 40.58], [1.85, 21.08, 38.41], [3.88, 18.91, 38.43], [2.92, 0.6, 36.25], [0.82, 15.68, 54.85], [1.84, 16.75, 52.66], [3.93, 14.6, 52.66], [2.88, 17.84, 50.48], [0.81, 15.68, 47.73], [3.92, 16.76, 45.57], [1.85, 14.61, 45.56], [2.88, 17.83, 43.4], [0.85, 15.71, 40.7], [1.84, 16.77, 38.49], [3.96, 14.63, 38.53], [2.77, 17.86, 36.28], [0.82, 11.37, 54.85], [1.84, 12.44, 52.66], [3.93, 10.29, 52.66], [2.88, 13.53, 50.48], [0.81, 11.37, 47.73], [3.92, 12.45, 45.57], [1.85, 10.3, 45.56], [2.88, 13.52, 43.4], [0.79, 11.35, 40.58], [1.89, 12.47, 38.47], [3.87, 10.25, 38.45], [3.01, 13.56, 36.34]], "largest_force_eV_per_A": 0.023}, "notes_on_the_results": {"warnings": ["Over the whole zone, and with spin–orbit coupling, HSE06 leaves Bi₂Se₃ next to no gap, so it has no band edges to line up."], "why_null": "Values of valence_offset_eV, conduction_offset_eV, interface_dipole_eV, alignment, hse06_gap_eV, bare_ionisation_energy_eV and bare_electron_affinity_eV that aren't known to be sound are left out."}, "run_times": ["structure search with the learned potential PET-MAD and D3 (150 atoms): 201 s on 16 vCPUs (AMD EPYC).", "r²SCAN+rVV10 potentials and edges of a bulk crystal in our DFT code, 2 runs (5 to 8 atoms): 5 to 10 s each on 16 vCPUs (AMD EPYC, Intel Xeon).", "HSE06 band edges of a bulk crystal in our DFT code, 2 runs (5 to 8 atoms): 9 to 18 s each on 16 vCPUs (AMD EPYC).", "r²SCAN+rVV10 relaxation of a slab in our DFT code, 3 runs (60 to 150 atoms): 183 to 754 s each on 16 vCPUs (AMD EPYC, Intel Xeon).", "r²SCAN+rVV10 single point of a slab in our DFT code (150 atoms): 413 s on 60 vCPUs (Intel Xeon).", "r²SCAN+rVV10 single point of a slab in our DFT code, 2 runs (60 to 90 atoms): 80 to 214 s each on 16 vCPUs (AMD EPYC).", "HSE06 band edges of Bi₂Se₃, at listed points and over the zone, in our DFT code (5 atoms): 15 s on 16 vCPUs (AMD EPYC).", "HSE06 band edges of Bi₂Se₃ over the zone, without and with spin–orbit coupling, each started from r²SCAN, in our DFT code (5 atoms): 351 s on 16 vCPUs (Intel Xeon).", "HSE06 band edges of AuI, at listed points and over the zone, in our DFT code (8 atoms): 14 s on 16 vCPUs (AMD EPYC)."]}